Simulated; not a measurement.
{"property": "how strain changes a point defect's energies", "host": "monoclinic HfO2", "formula": "HfO2", "defect": "Nb on a site of Hf paired with an interstitial N", "symbol": "Nb_Hf–N_i", "method": "Plane-wave PAW DFT, in a supercell of 144 sites with one k-point away from Γ, Gaussian smearing of 0.01 eV and no symmetry, at 0 K and without vibrations, dispersion or spin–orbit coupling. Each charge starts from its own lowest site, structure and spin, which a search of many sites, rebonded shapes and random moves had found in r²SCAN and HSE06, without strain and with an older build. HSE06 relaxed the atoms to 0.005 eV/Å without strain, and to 0.01 at each strain of the series. DD-r²SCAN and r²SCAN each moved the atoms again, without strain. Each method has its own lattice and elastic constants, and its cutoff's middle is 510 eV in HSE06, 570 eV in DD-r²SCAN and 570 eV in r²SCAN. DD-r²SCAN is a dielectric-dependent global hybrid on r²SCAN, whose 22.0% of exact exchange is the inverse of r²SCAN's optical permittivity. Each relaxed cell was searched for lower electronic states, with an open shell's net spin held. A strained one starts from the unstrained structure and magnetic order, so another form may come lower under strain. Dipoles come from the stress less the perfect supercell's, averaged over the defect's own symmetry. Charged formation energies have Kumagai and Oba's correction, with r²SCAN's static permittivity and its slope in the strain. Their dipoles take the band edge's own slope, in place of the program's estimated offset.", "known_error": "Against measurements, and as a share of their mean size, HSE06 missed the volumes of 12 dopants in Si, Ge, GaAs and diamond by 20% on average, the pressure shifts of 16 levels in Si, Ge, GaAs and InP by 19%, and the traceless dipoles of 6 defects in Si and diamond by 26%, with every clear sign right. Most of those levels' shifts are largely the band's own. No other host was checked, and so no oxide or nitride.", "definitions": "Strain and stress are positive in tension. The conventional cell's a lies along x and its b in the plane of x and y, and tensors are listed as xx, yy, zz, yz, xz and xy. The elastic dipole is minus the formation energy's slope in the strain, with the atoms' chemical potentials fixed. The relaxation volume is that energy's slope in the pressure, where 1 Å³ is 6.24 meV/GPa. It's the crystal's change of volume at a fixed number of sites. An atom's listed neighbours are only its nearest, and may leave out bonds that are over about a tenth longer. A charged defect's values depend on where its electrons go, and have the Fermi level tied to the valence band's top unless they name the conduction band. Where a strain splits either edge, dipoles and slopes take its mean, while the series takes the highest valence state and the lowest conduction one. Under biaxial strain the crystal is a film on the named plane with a free face, and under uniaxial stress a bar along the named direction with free sides, both by linear elasticity. The values hold only for the printed form and its copies under the host's symmetry. Any form on an unlike site or along an unlike bond wasn't strained, though it can lie close in energy and have slopes of the other sign.", "notes": ["At the charge +3: In the search this pair lay above its separated parts at every Fermi level, so it isn't bound, and would last only while they can't move.", "By the search it can also take the charge -4, -3, -2 and +4, at which it wasn't strained.", "All the methods share a supercell and k-point that needn't have the host's symmetry. Where an unpaired electron has nearly equal orbitals to choose from, that can pick one or turn the dipole."], "host_crystal": {"space_group": "P2_1/c", "a_b_c_Å": {"HSE06": [5.127, 5.174, 5.302], "DD-r²SCAN": [5.102, 5.164, 5.274], "r²SCAN": [5.113, 5.182, 5.295]}, "β_in_HSE06_degrees": 99.6, "volume_per_atom_Å3": {"HSE06": 11.56, "DD-r²SCAN": 11.42, "r²SCAN": 11.53}, "bulk_modulus_GPa": {"HSE06": 209, "DD-r²SCAN": 202, "r²SCAN": 195}, "elastic_constants_in_HSE06_GPa": {"C11": 358, "C12": 180, "C13": 107, "C15": 45, "C22": 421, "C23": 174, "C25": -9, "C33": 305, "C35": 2, "C44": 97, "C46": -11, "C55": 101, "C66": 141}, "band_gap_eV": {"HSE06": 5.72, "DD-r²SCAN": 6.59, "r²SCAN": 4.59}, "gap_under_pressure_meV_per_GPa": {"HSE06": 0.4, "DD-r²SCAN": 7.8, "r²SCAN": 5.4}, "dipole_to_add_per_unit_charge_for_the_conduction_band_in_HSE06_eV": [0.9, 1.7, -2.1, 0.0, -2.7, 0.0]}, "states": [{"charge": 3, "net_spin_μB": 1, "structure_in_HSE06": {"point_group_within_0.04_Å": "1", "in_words": "One Nb has 7 O at 1.94 to 2.29 Å and 1 N at 2.35 Å, and lies on a site of Hf, which in the perfect crystal has 7 neighbours at a mean 2.15 Å. One N lies between the sites, with 2 O at 1.33 to 1.35 Å and 1 Nb at 2.35 Å. The host's other largest moves are O by 0.43 Å, O by 0.40 Å and Hf by 0.32 Å. The largest moments, in μB, are 0.58 on N, 0.16 on O and 0.13 on O.", "nearest_atoms_Å": ["N -0.59 0.22 0.98", "Nb 0.60 -0.20 -1.00", "O -0.93 -0.66 1.93", "O -1.24 1.37 1.21", "O -0.95 0.93 -1.36", "O -0.40 -1.77 -0.48", "O -0.04 -0.79 -2.87", "O 1.41 1.31 0.26", "O 2.19 -1.23 -1.96", "O 1.77 -1.19 0.56", "O 1.75 1.34 -2.26", "Hf -2.97 0.22 2.08"]}, "Bader_charges_and_volumes_in_HSE06": "Nb +2.96 e and 8.6 Å³; N +0.23 e and 7.2 Å³; the perfect host's Hf +2.77 e and 9.8 Å³; the perfect host's O -1.39 e and 12.5 Å³", "elastic_dipole_eV": {"HSE06": [-1.8, 8.3, 5.2, -1.1, 2.8, 1.2], "DD-r²SCAN": [-3.1, 8.3, 2.3, -1.0, 3.1, 1.2], "r²SCAN": [-1.6, 9.0, 3.6, -1.1, 2.9, 1.2]}, "relaxation_volume_Å3": {"HSE06": 1.7, "DD-r²SCAN": -0.4, "r²SCAN": 0.9}, "relaxation_volume_with_the_Fermi_level_at_the_conduction_band_Å3": {"HSE06": 1.9, "DD-r²SCAN": 3.4, "r²SCAN": 3.5}, "slopes_of_the_formation_energy": {"meV_per_%_of_biaxial_strain": {"(0 0 1)": {"HSE06": -8, "DD-r²SCAN": -21, "r²SCAN": -31}}, "meV_per_%_of_strain_under_uniaxial_stress": {"[1 0 0]": {"HSE06": 69, "DD-r²SCAN": 83, "r²SCAN": 69}}}}, {"charge": 2, "net_spin_μB": 0, "structure_in_HSE06": {"point_group_within_0.1_Å": "1", "in_words": "One Nb has 7 O at 2.01 to 2.17 Å and 1 N at 2.05 Å, and lies 0.21 Å from a site of Hf, which in the perfect crystal has 7 neighbours at a mean 2.15 Å. One N lies between the sites, with 2 O at 1.41 to 1.44 Å and 1 Nb at 2.05 Å. The host's other largest moves are O by 0.32 Å.", "nearest_atoms_Å": ["N -0.86 0.04 0.53", "Nb 0.87 -0.02 -0.56", "O -1.06 -0.80 -0.62", "O -0.67 1.37 0.09", "O 1.73 -1.46 -1.70", "O 2.26 1.14 -1.44", "O 1.38 -1.44 0.81", "O 0.01 0.63 -2.33", "O 1.70 1.05 1.06"]}, "Bader_charges_and_volumes_in_HSE06": "Nb +2.83 e and 8.8 Å³; N -0.07 e and 8.2 Å³", "elastic_dipole_eV": {"HSE06": [-1.4, 6.3, 1.9, 0.8, 4.2, -2.3], "DD-r²SCAN": [-2.1, 6.4, 0.4, 1.0, 4.6, -2.6], "r²SCAN": [-0.7, 7.0, 1.5, 1.0, 4.2, -2.7]}, "relaxation_volume_Å3": {"HSE06": 0.3, "DD-r²SCAN": -1.2, "r²SCAN": 0.0}, "relaxation_volume_with_the_Fermi_level_at_the_conduction_band_Å3": {"HSE06": 0.4, "DD-r²SCAN": 1.3, "r²SCAN": 1.7}, "slopes_of_the_formation_energy": {"meV_per_%_of_biaxial_strain": {"(0 0 1)": {"HSE06": -17, "DD-r²SCAN": -26, "r²SCAN": -35}}, "meV_per_%_of_strain_under_uniaxial_stress": {"[1 0 0]": {"HSE06": 61, "DD-r²SCAN": 70, "r²SCAN": 57}}}}, {"charge": 0, "net_spin_μB": 0, "structure_in_HSE06": {"point_group_within_0.1_Å": "1", "in_words": "One Nb has 7 O at 1.97 to 2.31 Å and 1 N at 2.00 Å, and lies on a site of Hf, which in the perfect crystal has 7 neighbours at a mean 2.15 Å. One N has 1 O at 1.44 Å, 1 Nb at 2.00 Å and 2 Hf at 2.18 to 2.23 Å, and lies 0.20 Å from a site of O, which in the perfect crystal has 3 neighbours at a mean 2.08 Å. One O lies between the sites, with 1 N at 1.44 Å, 1 Nb at 2.00 Å and 1 Hf at 2.17 Å. The host's other largest moves are O by 0.45 Å.", "nearest_atoms_Å": ["Nb 0.77 -0.69 -0.68", "O -0.46 -0.22 0.83", "N -0.34 0.87 -0.11", "O -0.81 -1.81 -1.03", "O 1.46 -2.11 0.71", "O 0.09 -0.05 -2.56", "O 2.32 0.43 -1.60", "Hf 0.32 1.48 1.94", "O 1.87 -2.17 -1.85", "Hf -2.20 2.00 -0.25", "O 1.99 0.39 0.96", "O -1.02 0.29 3.02"]}, "Bader_charges_and_volumes_in_HSE06": "Nb +2.84 e and 8.7 Å³; N -0.89 e and 10.9 Å³; O -0.83 e and 9.5 Å³", "elastic_dipole_eV": {"HSE06": [1.7, -1.9, 8.1, 1.1, 0.1, -2.6], "DD-r²SCAN": [2.6, -2.0, 10.1, 1.3, 0.1, -2.7], "r²SCAN": [3.2, -1.2, 10.2, 1.3, 0.0, -2.7]}, "relaxation_volume_Å3": {"HSE06": 3.3, "DD-r²SCAN": 5.0, "r²SCAN": 5.4}, "slopes_of_the_formation_energy": {"meV_per_%_of_biaxial_strain": {"(0 0 1)": {"HSE06": 77, "DD-r²SCAN": 90, "r²SCAN": 77}}, "meV_per_%_of_strain_under_uniaxial_stress": {"[1 0 0]": {"HSE06": -13, "DD-r²SCAN": -27, "r²SCAN": -28}}}}], "levels": [{"transition": "(+3/+2)", "above_the_valence_band_eV": {"HSE06": 1.59, "DD-r²SCAN": 2.08, "r²SCAN": 0.8}, "growth_of_its_distance_from_the_valence_band_meV_per_GPa": {"HSE06": -9, "DD-r²SCAN": -5, "r²SCAN": -6}, "growth_of_its_distance_from_the_conduction_band_meV_per_GPa": {"HSE06": 10, "DD-r²SCAN": 13, "r²SCAN": 11}}, {"transition": "(+2/0)", "above_the_valence_band_eV": {"HSE06": 2.22, "DD-r²SCAN": 2.62, "r²SCAN": 1.44}, "growth_of_its_distance_from_the_valence_band_meV_per_GPa": {"HSE06": 9, "DD-r²SCAN": 19, "r²SCAN": 17}, "growth_of_its_distance_from_the_conduction_band_meV_per_GPa": {"HSE06": -9, "DD-r²SCAN": -11, "r²SCAN": -12}}], "agreement_of_the_methods": "Each of the defect's volumes and slopes has 3 methods. Of the 15 that aren't close to zero, they differ on the sign of 2 (the volume of the charge +3 and the volume of the charge +2), and their range is a median 46% of the largest size. They agree on the order of the charges' volumes.", "series_in_HSE06": {"hydrostatic_pressure": {"volume_change_%": [-1.5, 0.0, 1.5], "pressure_GPa": [3.05, 0.0, -3.16], "band_gap_eV": [5.732, 5.718, 5.723], "charge_+3": {"change_in_formation_energy_meV": [14, 0, -61], "the_same_at_the_conduction_band_meV": [55, 0, -47], "mean_distance_from_Nb_to_its_5_nearest_O_Å": [2.036, 2.038, 2.04], "mean_distance_from_N_to_its_2_nearest_O_Å": [1.34, 1.341, 1.342]}, "charge_+2": {"change_in_formation_energy_meV": [-4, 0, -23], "the_same_at_the_conduction_band_meV": [24, 0, -14], "mean_distance_from_Nb_to_its_7_nearest_O_Å": [2.068, 2.075, 2.082], "mean_distance_from_N_to_its_2_nearest_O_Å": [1.427, 1.428, 1.429]}, "charge_0": {"change_in_formation_energy_meV": [77, 0, -55], "mean_distance_from_Nb_to_its_6_nearest_O_Å": [2.071, 2.079, 2.087], "mean_distance_from_N_to_its_1_nearest_O_Å": [1.442, 1.44, 1.439]}, "(+3/+2)_above_the_valence_band_eV": [1.574, 1.592, 1.629], "(+2/0)_above_the_valence_band_eV": [2.259, 2.203]}, "biaxial_strain_on_(0 0 1)": {"strain_%": [-2.0, -1.0, 0.0, 1.0, 2.0], "stress_GPa": [-8.91, -4.41, 0.0, 4.24, 8.28], "volume_change_per_unit_strain": 1.08, "band_gap_eV": [5.882, 5.782, 5.718, 5.67, 5.63], "rise_of_the_valence_top_beyond_its_mean_slope_meV": [-37, -8, 0, -7, -28], "charge_+3": {"change_in_formation_energy_meV": [-80, -15, 0, -25, -88], "the_same_at_the_conduction_band_meV": [411, 176, 0, -170, -352], "mean_distance_from_Nb_to_its_5_nearest_O_Å": [2.021, 2.03, 2.038, 2.046, 2.052], "mean_distance_from_N_to_its_2_nearest_O_Å": [1.339, 1.34, 1.341, 1.342, 1.342]}, "charge_+2": {"change_in_formation_energy_meV": [-4, 9, 0, -28, -73], "the_same_at_the_conduction_band_meV": [323, 137, 0, -124, -249], "mean_distance_from_Nb_to_its_7_nearest_O_Å": [2.063, 2.069, 2.075, 2.08, 2.086], "mean_distance_from_N_to_its_2_nearest_O_Å": [1.424, 1.426, 1.428, 1.43, 1.431]}, "charge_0": {"change_in_formation_energy_meV": [-145, -76, 0, 78, 154], "mean_distance_from_Nb_to_its_6_nearest_O_Å": [2.069, 2.074, 2.079, 2.084, 2.089], "mean_distance_from_N_to_its_1_nearest_O_Å": [1.435, 1.438, 1.44, 1.442, 1.444]}, "(+3/+2)_above_the_valence_band_eV": [1.667, 1.615, 1.592, 1.589, 1.606]}, "uniaxial_stress_along_[1 0 0]": {"strain_%": [-1.0, 0.0, 1.0], "stress_GPa": [-2.48, 0.0, 2.59], "volume_change_per_unit_strain": 0.49, "band_gap_eV": [5.737, 5.718, 5.7], "charge_+3": {"change_in_formation_energy_meV": [-70, 0, 62], "the_same_at_the_conduction_band_meV": [-14, 0, 8], "mean_distance_from_Nb_to_its_5_nearest_O_Å": [2.037, 2.038, 2.039], "mean_distance_from_N_to_its_2_nearest_O_Å": [1.34, 1.341, 1.341]}, "charge_+2": {"change_in_formation_energy_meV": [-60, 0, 56], "the_same_at_the_conduction_band_meV": [-23, 0, 19], "mean_distance_from_Nb_to_its_7_nearest_O_Å": [2.073, 2.075, 2.076], "mean_distance_from_N_to_its_2_nearest_O_Å": [1.427, 1.428, 1.429]}, "charge_0": {"change_in_formation_energy_meV": [17, 0, -10], "mean_distance_from_Nb_to_its_6_nearest_O_Å": [2.077, 2.079, 2.082], "mean_distance_from_N_to_its_1_nearest_O_Å": [1.441, 1.44, 1.439]}, "(+3/+2)_above_the_valence_band_eV": [1.601, 1.592, 1.585]}}, "run_times": ["HSE06 relaxation and search for lower states of the perfect supercell, in the DFT code (144 atoms): 42 s on one H200.", "HSE06 relaxation and search for lower states, in the DFT code, 3 runs (145 atoms): 44 to 52 s each on one H100.", "HSE06 relaxations and searches for lower states under strain of the perfect supercell, in the DFT code, 2 runs (144 atoms): 76 to 92 s each on one H200.", "HSE06 relaxations and searches for lower states under strain of the perfect supercell, in the DFT code (144 atoms): 138 s on one H100.", "HSE06 relaxations and searches for lower states under strain, in the DFT code, 3 runs (145 atoms): 252 to 306 s each on one H100.", "DD-r²SCAN relaxation and search for lower states of the perfect supercell, in the DFT code (144 atoms): 56 s on one H200.", "DD-r²SCAN relaxation and search for lower states, in the DFT code, 3 runs (145 atoms): 52 to 63 s each on one H100.", "r²SCAN relaxation and search for lower states of the perfect supercell, in the DFT code (144 atoms): 178 s on 16 vCPUs (AMD EPYC).", "r²SCAN relaxation and search for lower states, in the DFT code, 3 runs (145 atoms): 238 to 366 s each on 16 vCPUs (AMD EPYC 9755, Intel Xeon 6975P-C)."]}